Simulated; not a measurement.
{"property": "segregation of a dopant, solute or vacancy to a planar fault", "host": "Rh", "host_structure": "fcc", "fault": "top of the slip by 1/6[1 1 -2] on (1 1 1)", "guest": "Os on a site of Rh", "series": ["Guests on sites of Rh at the top of the slip by 1/6[1 1 -2] on (1 1 1) in fcc Rh"], "definition": "A segregation energy is that of the cell with the guest at a site, less that with it at the reference, 9.9 Å from the fault's middle. A negative one means that the fault binds the guest. The crystal has slipped by 0.56 of the vector, where its energy is highest, so a negative one lowers the barrier to slip.", "method": "r²SCAN, with plane waves and PAW, in a fixed periodic cell of 120 sites, in which the faults lie 22 Å apart and the guest 9.3 Å from its images. The learned potential PET-MAD, which knows no charge, relaxed 15 starts, with the guest or its neighbours pushed off each site. r²SCAN relaxed every atom, from each ideal site, keeping each start's symmetry, with each atomic plane's centre held sideways. The plane waves faded out smoothly about a cutoff of 540 eV, with Gaussian smearing of 0.2 eV, and energies are taken to zero width. It was relaxed on 4×4×1 k-points, and its energy is on 7×7×2. The DFT code's search for lower electronic states ran on each final structure, on the coarser mesh, and included magnetic ones. PBEsol and RPBE repeated the main sites as single points on r²SCAN's structures, at 360 and 360 eV. The structures were scaled by 0.995 for PBEsol and 1.014 for RPBE, which brings the pure host to that functional's own volume. There is no spin–orbit coupling, and no vibration or temperature. Neighbours are listed out to 3.28 Å, or to 1.22 times the nearest one's distance if that is more.", "known_errors": "These segregation energies haven't been checked against measurements. Wider or longer cells, or denser k-meshes, moved the energies of ten substitutional solutes in nonmagnetic elemental metals by 0.005 eV (5%) on average, and at most by 0.02. Larger cells weren't tried in compounds. A search with three times the starts and no symmetry changed one of 13 cases drawn at random, none of them an interstitial, by over 0.01 eV. That was Ni in TiN, by 0.06, which can leave its site in several directions. A metal's expansion is an estimate, corrected by the finer mesh's stress and a guessed stiffness, and can differ by 0.05 Å from its relaxed structure's.", "segregation_energy_on_the_site_nearest_the_fault's_middle_eV": {"r2SCAN": 0.097, "PBEsol": 0.098, "RPBE": 0.094}, "agreement": "The methods agree on the sign. They span 0.004, or 4% of their mean size.", "lowest_site_near_the_fault": {"height_ang": -3.32, "segregation_energy_eV": {"r2SCAN": -0.057, "PBEsol": -0.059, "RPBE": -0.054}}, "sites": [{"height_ang": -1.14, "segregation_energy_eV": {"r2SCAN": 0.097, "PBEsol": 0.098, "RPBE": 0.094}, "r2SCAN": {"without_the_guest": {"neighbours_ang": "2 Rh at 2.649, 3 Rh at 2.680, 6 Rh at 2.688, 1 Rh at 3.193", "bader_charge_e": -0.01}, "neighbours_ang": "1 Rh at 2.617, 2 Rh at 2.635, 2 Rh at 2.645, 2 Rh at 2.651, 2 Rh at 2.675, 2 Rh at 2.688, 1 Rh at 3.207", "move_off_the_site_ang": 0.03, "bader_charge_e": 0.18, "segregation_on_the_coarser_mesh_eV": 0.087}}, {"height_ang": -3.32, "segregation_energy_eV": {"r2SCAN": -0.057, "PBEsol": -0.059, "RPBE": -0.054}, "r2SCAN": {"without_the_guest": {"neighbours_ang": "3 Rh at 2.680, 9 Rh at 2.687", "bader_charge_e": 0.01}, "neighbours_ang": "3 Rh at 2.654, 2 Rh at 2.659, 5 Rh at 2.672, 1 Rh at 2.675, 1 Rh at 2.682", "move_off_the_site_ang": 0.02, "bader_charge_e": 0.2, "segregation_on_the_coarser_mesh_eV": -0.062}}, {"height_ang": -5.52, "segregation_energy_eV": {"r2SCAN": -0.009}, "r2SCAN": {"without_the_guest": {"neighbours_ang": "12 Rh at 2.687", "bader_charge_e": 0.0}, "neighbours_ang": "11 Rh at 2.668, 1 Rh at 2.670", "move_off_the_site_ang": 0.0, "bader_charge_e": 0.18, "segregation_on_the_coarser_mesh_eV": -0.007}}, {"height_ang": -7.71, "segregation_energy_eV": {"r2SCAN": 0.005}, "r2SCAN": {"without_the_guest": {"neighbours_ang": "12 Rh at 2.688", "bader_charge_e": 0.0}, "neighbours_ang": "12 Rh at 2.669", "move_off_the_site_ang": 0.0, "bader_charge_e": 0.18, "segregation_on_the_coarser_mesh_eV": 0.008}}, {"height_ang": -9.91, "role": "the reference", "stands_at_eV": 0.0, "r2SCAN": {"without_the_guest": {"neighbours_ang": "12 Rh at 2.688", "bader_charge_e": 0.0}, "neighbours_ang": "12 Rh at 2.668", "move_off_the_site_ang": 0.0, "bader_charge_e": 0.18}}], "change_in_the_fault's_energy_for_each_percent_of_those_sites_mJ_per_m2": {"about": "It's an estimate for dilute guests spread at random, with no segregation. One part sums the energies on the 6 atomic planes of Rh nearest the fault, and is uncertain by about 0.8, from the reference alone. The other is from the fault's own stress, as each per cent changes the lattice by +0.006%, taken as alike along all axes.", "r2SCAN": 1.6, "its_parts": {"from_the_sites": 1.6, "from_the_lattice": 0.0}}, "relaxation_volume_at_the_reference_from_the_cell's_pressure_r2SCAN_ang3": 0.2, "clean_fault_r2SCAN": {"energy_mJ_per_m2": 496, "expansion_along_the_normal_ang": 0.06, "volume_for_each_site_ang3": 13.77}, "perfect_crystal_r2SCAN": {"space_group": "Fm-3m (225)", "unstrained_cell_to_which_the_indices_refer": {"a_ang": 3.801, "b_ang": 3.801, "c_ang": 3.801, "alpha": 90.0, "beta": 90.0, "gamma": 90.0}, "bulk_modulus_at_fixed_shape_and_sites_GPa": 281}, "structures_r2SCAN": {"about": "The atoms are those nearest the guest, in Å from it, with z along the fault's normal.", "cell_ang": [[8.063, -4.655, 0.0], [0.0, 9.311, 0.0], [-0.591, 1.21, 22.007]], "at_a_height_of_-1.14_ang": ["Os 0.000 0.000 0.000", "Rh -1.312 -0.757 -2.134", "Rh -0.565 1.215 2.268", "Rh 0.770 -1.096 2.270", "Rh 1.351 -0.757 -2.143", "Rh 0.020 1.550 -2.144", "Rh -1.313 -2.302 0.024", "Rh -2.651 0.015 0.024", "Rh 1.357 -2.305 0.017", "Rh -1.319 2.328 0.015", "Rh 1.355 2.321 0.026", "Rh 2.687 0.014 0.026", "Rh -1.925 -1.111 2.312", "Rh 2.122 1.225 2.316", "Rh 0.016 -3.107 -2.170", "Rh -2.684 1.568 -2.171", "Rh 2.715 1.568 -2.162", "Rh -0.577 -3.440 2.306", "Rh -3.268 1.220 2.306", "Rh 0.770 3.550 2.305", "Rh 3.460 -1.108 2.305", "Rh -0.572 -0.330 4.481", "Rh -1.326 0.785 -4.351", "Rh 0.016 -1.541 -4.351", "Rh -2.670 -3.092 -2.162", "Rh 1.361 0.786 -4.350", "Rh -4.009 -2.315 0.024", "Rh 2.109 -3.432 2.297", "Rh -1.918 3.544 2.297", "Rh -1.327 3.889 -2.162"], "at_the_reference": ["Os 0.000 0.000 0.000", "Rh 1.333 -0.771 -2.178", "Rh -1.334 -0.771 -2.178", "Rh 1.334 2.310 0.000", "Rh 2.668 -0.001 0.001", "Rh -1.334 0.770 2.178", "Rh -1.335 2.311 0.000", "Rh 0.000 1.540 -2.178", "Rh 1.334 0.770 2.180", "Rh -1.335 -2.311 0.001", "Rh 0.000 -1.541 2.179", "Rh 1.334 -2.312 0.001", "Rh -2.669 0.000 0.000", "Rh 2.696 1.556 -2.200", "Rh 0.000 -3.113 -2.200", "Rh 0.000 3.113 2.201", "Rh -2.696 -1.557 2.201", "Rh 2.696 -1.557 2.201", "Rh -2.697 1.556 -2.200", "Rh 1.343 0.775 -4.386", "Rh 0.000 -1.551 -4.386", "Rh 0.000 1.550 4.388", "Rh -1.344 3.878 -2.193", "Rh -1.343 0.775 -4.387", "Rh 2.687 3.102 2.194", "Rh 4.030 -0.776 -2.193", "Rh -2.687 -3.103 -2.193", "Rh -1.343 -0.776 4.387", "Rh 1.343 -3.879 2.194", "Rh 1.343 -0.776 4.388"]}, "run_times": ["r²SCAN relaxation of the perfect crystal, in the DFT code (1 atoms): 13 s on 8 vCPUs (AMD EPYC).", "r²SCAN single points of the perfect crystal, in the DFT code (10 atoms): 175 s on 8 vCPUs (AMD EPYC).", "r²SCAN relaxations and single points along a slip, in the DFT code, 2 runs (10 atoms): 179 to 1,861 s each on 16 vCPUs (AMD EPYC).", "a search of a guest's sites and forms on the learned potential PET-MAD (120 atoms): 39 s on 16 vCPUs (AMD EPYC).", "r²SCAN runs of the wide cell without a guest, in the DFT code, 2 runs (120 atoms): 255 to 1,125 s each on 16 vCPUs (AMD EPYC, Intel Xeon).", "r²SCAN relaxation and single point of a guest at one site, in the DFT code, 5 runs (120 atoms): 1,049 to 3,659 s each on 32 vCPUs (AMD EPYC, Intel Xeon).", "PBEsol search for the perfect crystal's volume, in the DFT code (1 atoms): 7 s on 8 vCPUs (AMD EPYC).", "PBEsol single points on r²SCAN's structures, in the DFT code, 3 runs (120 atoms): 689 to 1,143 s each on 16 vCPUs (AMD EPYC, Intel Xeon).", "RPBE search for the perfect crystal's volume, in the DFT code (1 atoms): 8 s on 8 vCPUs (AMD EPYC).", "RPBE single points on r²SCAN's structures, in the DFT code, 3 runs (120 atoms): 708 to 1,116 s each on 16 vCPUs (Intel Xeon, Intel Xeon 6975P-C)."]}